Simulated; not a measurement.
{"material": "P2₁/c Bi₂O₃(010) on Pm-3m LaAlO₃(110)", "family": "junctions of semiconductors and insulators", "design": {"substrate": "LaAlO3 Pm-3m", "film": "Bi2O3", "fit": 1}, "method": "One abrupt interface between two stoichiometric slabs in vacuum, at 0 K, with the film strained to the substrate. Indices are on the axes of each space group's standard setting. Each crystal was relaxed beforehand in r²SCAN+rVV10 in VASP. The learned potential PET-MAD ranked its faces and endings, and with D3 chose the arrangement, and but for magnetic metals and some other magnets set the film's thinning and inner displacements and each slab's far face, which DFT holds as they are. r²SCAN+rVV10 in our DFT code (PAW, 480 eV, dipole correction) relaxed up to 6 Å on each side of the interface, and the same atoms of each slab alone, for up to three pairs of endings. The values are those of the pair with the highest work of separation less the cost of its two cuts, which is the potential's less what the bare slabs gain in DFT. Band edges are those of the unstrained bulk crystals in HSE06, plus any spin–orbit shift, lined up by the atoms' potentials in each slab's middle, and followed to the interface along any field there. The spin–orbit shifts of Bi₂O₃ are HSE06's own, on that build. They're how far the whole zone's edges move, against the mean potential, when the coupling is turned on. The spin–orbit shifts of LaAlO₃ are from r²SCAN in VASP.", "check_against_measurements": {"summary": "The valence offsets were compared with published measurements on 103 pairs, whatever face was measured, and the conduction offsets on 40, many of them derived from measured gaps. They were 0.91 and 0.93 eV off (root mean square). Half of the valence offsets were within 0.38 eV, but 19 missed by over 1 eV, and the worst by 3.9 eV. Sorted afterwards, those with a face that is said to be made neutral by a partly filled plane, or with a warning of a field, did no better than predicting no change, and those with a gap of over 6 eV were about 1.2 eV off. The work and the dipole are unchecked. About a fifth of the library was added after this comparison: most of its magnets, ordered alloys and semimetals, every crystal of over 24 atoms, and those with Pr, Nd or a noble gas.", "properties": {"valence offset": {"bar": "missed, with a mean error in a change of 0.92 eV, against a bar of 0.35 and 1.76 for predicting no change", "least_change_taken_as_resolved": "0.95 eV"}, "conduction offset": {"bar": "missed, with a mean error in a change of 0.70 eV, against a bar of 0.35 and 1.42 for predicting no change", "least_change_taken_as_resolved": "0.95 eV"}}}, "warnings": ["Nothing tests how far the two crystals would react in time, or whether this interface could be grown. Other faces, endings or oxygen contents can give very different values."], "caution": "Some of these results are doubtful; see the notes after them.", "substrate": {"formula": "LaAlO3", "space_group": "Pm-3m", "lattice_lengths_A": [3.775, 3.775, 3.775], "face": "(110)", "cells_in_the_ending": 1, "outer_planes_before_relaxing": "O, LaAlO at 1.3 Å, O₂ at 2.7 Å (the cut goes through a plane of O₂, and leaves it partly filled, with O)", "on_the_relaxed_bare_face": "each element's outermost atom lies at a depth of 0.0 Å for O, 0.9 Å for La and 1.1 Å for Al", "hse06_gap_eV": 4.87, "r2scan_rvv10_gap_without_spin_orbit_coupling_eV": 4.0, "spin_orbit_coupling_included": true, "bare_ionisation_energy_eV": 7.39, "bare_electron_affinity_eV": 2.52}, "film": {"formula": "Bi2O3", "space_group": "P2_1/c", "lattice_lengths_A": [5.869, 8.058, 7.445], "face": "(010)", "cells_in_the_ending": 1, "outer_planes_before_relaxing": "BiO, BiO₂ at 1.3 Å, BiO₂ at 2.0 Å", "on_the_relaxed_bare_face": "each element's outermost atom lies at a depth of 0.0 Å for O and 0.1 Å for Bi", "note": "The lattice lengths are the unstrained crystal's, and the bare levels the strained film's.", "hse06_gap_eV": 2.94, "r2scan_rvv10_gap_without_spin_orbit_coupling_eV": 2.6, "spin_orbit_coupling_included": true, "bare_ionisation_energy_eV": 5.71, "bare_electron_affinity_eV": 2.78}, "fit": "2 cells of Bi₂O₃(010) on 4 of LaAlO₃(110), with [001] along [001], in 80.6 Å² and 240 atoms; the film is strained by +4.1% and −4.0% in the plane and +0.5% along its normal", "values": {"valence_offset_eV": 0.61, "conduction_offset_eV": -1.32, "work_of_separation_J_per_m2": 0.81, "shortest_distance_across_A": 1.89, "interface_dipole_eV": -1.07, "alignment": "straddling (type I), with the lower conduction edge in Bi₂O₃ and the higher valence edge in Bi₂O₃"}, "standard_errors": {}, "definitions": {"valence_offset_eV": "The film's valence edge less the substrate's.", "conduction_offset_eV": "The film's conduction edge less the substrate's.", "work_of_separation_J_per_m2": "The energy to part the interface into two relaxed slabs, with the film still strained.", "shortest_distance_across_A": "The shortest distance between an atom of the substrate and one of the film.", "interface_dipole_eV": "How far joining raises the film's levels against the substrate's, from where a common vacuum level puts them."}, "search": ["the learned potential PET-MAD, with D3's dispersion, relaxed 32 placings, and has a work of separation of 0.91 J/m² for this one", "LaAlO₃ ends, before relaxing and in one cell of its face, in O, LaAlO at 1.3 Å, O₂ at 2.7 Å (the cut goes through a plane of O₂, and leaves it partly filled, with O)", "Bi₂O₃ ends, before relaxing and in one cell of its face, in BiO, BiO₂ at 1.3 Å, BiO₂ at 2.0 Å"], "other_endings": [], "bonding": "shortest distance across 1.89 Å (O–Al, the film's atom first); contacts within 1.17 times their covalent radii and 0.7 Å of both atoms' shortest: O–Al 1.2 per nm² at 1.89 Å, Bi–O 2.5 per nm² at 2.34–2.48 Å, O–La 1.2 per nm² at 2.54 Å, Bi–Al 1.2 per nm² at 3.03 Å", "structure": {"cell_A": [[-7.55, 0.0, 0.0], [-3.775, -10.677, 0.0], [0.0, 0.0, 53.76]], "symbols": "O La Al O O O La Al O O O La Al O O O La Al O O O La Al O O O La Al O O O La Al O O O La Al O O O La Al O O O La Al O O O La Al O O O La Al O O O La Al O O O La Al O O O La Al O O O La Al O O O La Al O O O La Al O O O La Al O O O La Al O O O La Al O O O La Al O O O La Al O O O La Al O O O La Al O O O La Al O O O La Al O O O La Al O O O Bi O Bi O O Bi O Bi O O Bi O Bi O O Bi O Bi O O Bi O Bi O O Bi O Bi O O Bi O Bi O O Bi O Bi O O Bi O Bi O O Bi O Bi O O Bi O Bi O O Bi O Bi O O Bi O Bi O O Bi O Bi O O Bi O Bi O O Bi O Bi O O Bi O Bi O O Bi O Bi O O Bi O Bi O O Bi O Bi O", "substrate_atoms": 140, "positions_from_the_learned_potential_A": [[-5.66, -1.01, 7.32], [-7.55, -0.06, 8.28], [-5.66, -2.51, 8.39], [-7.55, -2.81, 8.22], [-5.66, -4.06, 9.52], [-5.66, -1.44, 9.84], [-7.55, -2.69, 11.03], [-9.44, -10.67, 11.0], [-3.77, -10.66, 11.0], [-5.66, -1.27, 12.41], [-5.66, -3.96, 12.29], [-7.55, -5.34, 13.68], [-5.66, -2.67, 13.68], [-7.55, -2.67, 13.68], [-5.66, -4.0, 15.01], [-5.66, -1.33, 15.01], [-7.55, -2.67, 16.35], [-5.66, -5.34, 16.35], [-7.55, -5.34, 16.35], [-5.66, -1.33, 17.68], [-5.66, -4.0, 17.68], [-7.55, -5.34, 19.01], [-5.66, -2.67, 19.01], [-7.55, -2.67, 19.01], [-5.66, -3.95, 20.4], [-5.65, -1.29, 20.29], [-7.58, -2.68, 21.67], [-5.68, -5.34, 21.67], [-7.55, -5.33, 21.64], [-5.6, -1.41, 22.88], [-5.68, -4.1, 23.19], [-7.59, -5.35, 24.56], [-5.62, -2.58, 24.21], [-7.57, -2.72, 24.4], [-5.65, -1.29, 25.48], [-1.89, -1.01, 7.32], [-3.77, -0.06, 8.28], [-1.89, -2.51, 8.39], [-3.77, -2.81, 8.22], [-1.89, -4.06, 9.52], [-1.89, -1.44, 9.84], [-3.78, -2.69, 11.03], [-5.66, -10.67, 11.0], [-7.55, -10.66, 11.0], [-1.89, -1.27, 12.41], [-1.89, -3.96, 12.29], [-3.77, -5.34, 13.68], [-1.89, -2.67, 13.68], [-3.77, -2.67, 13.68], [-1.89, -4.0, 15.01], [-1.89, -1.33, 15.01], [-3.77, -2.67, 16.35], [-1.89, -5.34, 16.35], [-3.77, -5.34, 16.35], [-1.89, -1.33, 17.68], [-1.89, -4.0, 17.68], [-3.77, -5.34, 19.01], [-1.89, -2.67, 19.01], [-3.77, -2.67, 19.01], [-1.88, -3.96, 20.4], [-1.9, -1.28, 20.28], [-3.76, -2.67, 21.63], [-9.42, -5.35, 21.71], [-3.77, -5.29, 21.7], [-1.94, -1.47, 22.83], [-1.84, -4.09, 23.2], [-3.75, -5.45, 24.31], [-1.9, -2.49, 24.29], [-3.74, -2.86, 24.44], [-1.92, -0.99, 25.42], [-5.66, -6.35, 7.32], [-7.55, -5.4, 8.28], [-5.66, -7.85, 8.39], [-7.55, -8.15, 8.22], [-5.66, -9.4, 9.52], [-5.66, -6.78, 9.84], [-7.55, -8.03, 11.03], [-5.66, -5.33, 11.0], [-7.55, -5.32, 11.0], [-5.66, -6.61, 12.41], [-5.66, -9.3, 12.29], [-3.77, 0.0, 13.68], [-5.66, -8.01, 13.68], [-7.55, -8.01, 13.68], [-5.66, -9.34, 15.01], [-5.66, -6.67, 15.01], [-7.55, -8.01, 16.35], [-1.89, 0.0, 16.35], [-3.77, 0.0, 16.35], [-5.66, -6.67, 17.68], [-5.66, -9.34, 17.68], [-3.77, 0.0, 19.01], [-5.66, -8.01, 19.01], [-7.55, -8.01, 19.01], [-5.65, -9.29, 20.4], [-5.65, -6.59, 20.25], [-7.58, -8.02, 21.69], [-5.66, -10.67, 21.71], [-7.55, -10.64, 21.65], [-5.64, -6.78, 22.78], [-5.67, -9.46, 23.19], [-3.87, -0.0, 24.4], [-5.65, -7.85, 24.21], [-7.48, -8.08, 24.34], [-5.63, -6.41, 25.38], [-9.44, -6.35, 7.32], [-3.77, -5.4, 8.28], [-9.44, -7.85, 8.39], [-3.77, -8.15, 8.22], [-9.44, -9.4, 9.52], [-9.44, -6.78, 9.84], [-3.78, -8.03, 11.03], [-1.89, -5.33, 11.0], [-3.77, -5.32, 11.0], [-9.44, -6.61, 12.41], [-9.44, -9.3, 12.29], [0.0, 0.0, 13.68], [-9.44, -8.01, 13.68], [-3.77, -8.01, 13.68], [-9.44, -9.34, 15.01], [-9.44, -6.67, 15.01], [-3.77, -8.01, 16.35], [-5.66, 0.0, 16.35], [0.0, 0.0, 16.35], [-9.44, -6.67, 17.68], [-9.44, -9.34, 17.68], [0.0, 0.0, 19.01], [-9.44, -8.01, 19.01], [-3.77, -8.01, 19.01], [-9.45, -9.32, 20.35], [-9.45, -6.63, 20.31], [-3.76, -8.05, 21.66], [-5.67, -0.0, 21.66], [-7.55, -0.03, 21.67], [-9.47, -6.78, 22.92], [-9.45, -9.4, 23.05], [-11.23, -10.67, 24.61], [-9.51, -8.02, 24.35], [-3.84, -8.1, 24.31], [-9.44, -6.54, 25.49], [-4.42, -6.8, 46.44], [-5.93, -8.23, 46.36], [-2.86, -4.29, 45.29], [-8.09, -5.35, 45.19], [-5.72, -4.3, 45.0], [-6.63, -7.07, 44.69], [-4.1, -5.9, 44.55], [-9.37, -6.85, 44.38], [-6.17, -3.04, 43.36], [-7.96, -4.44, 43.29], [-4.2, -4.39, 42.37], [-2.5, -3.03, 42.25], [-5.67, -6.91, 41.18], [-7.94, -5.78, 41.11], [-2.84, -6.97, 40.96], [-1.96, -4.21, 40.54], [-4.41, -5.39, 40.38], [-6.68, -4.26, 40.32], [-9.88, -8.14, 39.23], [-8.16, -6.76, 39.1], [-4.39, -6.75, 38.35], [-6.1, -8.14, 38.22], [-2.91, -4.26, 37.13], [-8.18, -5.39, 37.06], [-5.73, -4.2, 36.9], [-6.62, -6.98, 36.49], [-4.16, -5.79, 36.34], [-9.44, -6.91, 36.28], [-6.25, -3.04, 35.17], [-7.97, -4.41, 35.05], [-4.2, -4.41, 34.3], [-2.47, -3.04, 34.17], [-5.67, -6.91, 33.08], [-7.94, -5.78, 33.01], [-2.84, -6.97, 32.86], [-1.96, -4.21, 32.44], [-4.41, -5.41, 32.31], [-6.66, -4.23, 32.25], [-9.84, -8.12, 31.11], [-8.16, -6.73, 31.02], [-4.29, -6.94, 30.19], [-6.09, -8.35, 29.97], [-2.9, -4.4, 29.2], [-8.18, -5.31, 29.0], [-5.62, -4.26, 28.97], [-6.47, -6.87, 28.54], [-4.22, -5.93, 28.32], [-9.42, -6.99, 28.41], [-6.17, -3.1, 27.15], [-7.8, -4.6, 26.92], [-2.53, -1.46, 46.44], [-4.04, -2.89, 46.36], [-4.75, -9.63, 45.29], [-6.2, -0.01, 45.19], [-7.6, -9.64, 45.0], [-4.74, -1.73, 44.69], [-2.22, -0.56, 44.55], [-7.48, -1.51, 44.38], [-8.06, -8.38, 43.36], [-9.85, -9.78, 43.29], [-6.09, -9.73, 42.37], [-4.39, -8.37, 42.25], [-3.79, -1.57, 41.18], [-6.05, -0.45, 41.11], [-0.96, -1.63, 40.96], [-3.85, -9.55, 40.54], [-2.52, -0.05, 40.38], [-8.57, -9.6, 40.32], [-7.99, -2.8, 39.23], [-6.27, -1.42, 39.1], [-2.5, -1.42, 38.35], [-4.21, -2.8, 38.22], [-4.79, -9.6, 37.13], [-6.29, -0.05, 37.06], [-7.61, -9.53, 36.9], [-4.74, -1.64, 36.49], [-2.27, -0.45, 36.34], [-7.55, -1.57, 36.28], [-8.13, -8.37, 35.17], [-9.86, -9.75, 35.05], [-6.09, -9.75, 34.3], [-4.36, -8.37, 34.17], [-3.79, -1.57, 33.08], [-6.05, -0.45, 33.01], [-0.96, -1.63, 32.86], [-3.85, -9.55, 32.44], [-2.52, -0.03, 32.32], [-8.52, -9.62, 32.26], [-8.03, -2.8, 31.15], [-6.4, -1.17, 30.85], [-2.41, -1.52, 30.18], [-4.17, -2.93, 30.16], [-4.74, -9.81, 28.93], [-6.31, -0.15, 28.94], [-7.5, -9.6, 28.56], [-4.66, -1.7, 28.48], [-2.38, -0.65, 28.17], [-7.45, -1.74, 28.1], [-8.13, -7.92, 26.96], [-9.39, -9.29, 25.73]], "relaxed_positions_A": [[-5.66, -1.01, 7.32], [-7.55, -0.06, 8.28], [-5.66, -2.51, 8.39], [-7.55, -2.81, 8.22], [-5.66, -4.06, 9.52], [-5.66, -1.44, 9.84], [-7.55, -2.69, 11.03], [-9.44, -10.67, 11.0], [-3.77, -10.66, 11.0], [-5.66, -1.27, 12.41], [-5.66, -3.96, 12.29], [-7.55, -5.34, 13.68], [-5.66, -2.67, 13.68], [-7.55, -2.67, 13.68], [-5.66, -4.0, 15.01], [-5.66, -1.33, 15.01], [-7.55, -2.67, 16.35], [-5.66, -5.34, 16.35], [-7.55, -5.34, 16.35], [-5.66, -1.33, 17.68], [-5.66, -4.0, 17.68], [-7.55, -5.34, 19.01], [-5.66, -2.67, 19.01], [-7.55, -2.67, 19.01], [-5.66, -3.94, 20.42], [-5.66, -1.3, 20.3], [-7.57, -2.68, 21.68], [-5.68, -5.34, 21.68], [-7.55, -5.32, 21.67], [-5.61, -1.4, 22.9], [-5.68, -4.1, 23.21], [-7.58, -5.36, 24.55], [-5.63, -2.58, 24.24], [-7.57, -2.74, 24.43], [-5.66, -1.3, 25.52], [-1.89, -1.01, 7.32], [-3.77, -0.06, 8.28], [-1.89, -2.51, 8.39], [-3.77, -2.81, 8.22], [-1.89, -4.06, 9.52], [-1.89, -1.44, 9.84], [-3.78, -2.69, 11.03], [-5.66, -10.67, 11.0], [-7.55, -10.66, 11.0], [-1.89, -1.27, 12.41], [-1.89, -3.96, 12.29], [-3.77, -5.34, 13.68], [-1.89, -2.67, 13.68], [-3.77, -2.67, 13.68], [-1.89, -4.0, 15.01], [-1.89, -1.33, 15.01], [-3.77, -2.67, 16.35], [-1.89, -5.34, 16.35], [-3.77, -5.34, 16.35], [-1.89, -1.33, 17.68], [-1.89, -4.0, 17.68], [-3.77, -5.34, 19.01], [-1.89, -2.67, 19.01], [-3.77, -2.67, 19.01], [-1.89, -3.95, 20.42], [-1.89, -1.28, 20.29], [-3.75, -2.67, 21.64], [-9.42, -5.35, 21.73], [-3.77, -5.29, 21.73], [-1.93, -1.46, 22.85], [-1.85, -4.09, 23.22], [-3.75, -5.44, 24.34], [-1.9, -2.49, 24.31], [-3.74, -2.85, 24.46], [-1.91, -0.98, 25.43], [-5.66, -6.35, 7.32], [-7.55, -5.4, 8.28], [-5.66, -7.85, 8.39], [-7.55, -8.15, 8.22], [-5.66, -9.4, 9.52], [-5.66, -6.78, 9.84], [-7.55, -8.03, 11.03], [-5.66, -5.33, 11.0], [-7.55, -5.32, 11.0], [-5.66, -6.61, 12.41], [-5.66, -9.3, 12.29], [-3.77, 0.0, 13.68], [-5.66, -8.01, 13.68], [-7.55, -8.01, 13.68], [-5.66, -9.34, 15.01], [-5.66, -6.67, 15.01], [-7.55, -8.01, 16.35], [-1.89, 0.0, 16.35], [-3.77, 0.0, 16.35], [-5.66, -6.67, 17.68], [-5.66, -9.34, 17.68], [-3.77, 0.0, 19.01], [-5.66, -8.01, 19.01], [-7.55, -8.01, 19.01], [-5.65, -9.28, 20.42], [-5.65, -6.59, 20.26], [-7.57, -8.02, 21.69], [-5.66, -10.67, 21.72], [-7.55, -10.65, 21.67], [-5.65, -6.78, 22.81], [-5.69, -9.46, 23.2], [-3.86, -0.0, 24.42], [-5.65, -7.85, 24.23], [-7.48, -8.07, 24.38], [-5.62, -6.4, 25.4], [-9.44, -6.35, 7.32], [-3.77, -5.4, 8.28], [-9.44, -7.85, 8.39], [-3.77, -8.15, 8.22], [-9.44, -9.4, 9.52], [-9.44, -6.78, 9.84], [-3.78, -8.03, 11.03], [-1.89, -5.33, 11.0], [-3.77, -5.32, 11.0], [-9.44, -6.61, 12.41], [-9.44, -9.3, 12.29], [0.0, 0.0, 13.68], [-9.44, -8.01, 13.68], [-3.77, -8.01, 13.68], [-9.44, -9.34, 15.01], [-9.44, -6.67, 15.01], [-3.77, -8.01, 16.35], [-5.66, 0.0, 16.35], [0.0, 0.0, 16.35], [-9.44, -6.67, 17.68], [-9.44, -9.34, 17.68], [0.0, 0.0, 19.01], [-9.44, -8.01, 19.01], [-3.77, -8.01, 19.01], [-9.45, -9.32, 20.36], [-9.45, -6.64, 20.32], [-3.76, -8.04, 21.67], [-5.67, 0.0, 21.67], [-7.55, -0.01, 21.71], [-9.46, -6.77, 22.95], [-9.43, -9.39, 23.06], [-11.24, -10.68, 24.56], [-9.51, -8.02, 24.37], [-3.84, -8.1, 24.31], [-9.43, -6.55, 25.54], [-4.41, -6.8, 46.47], [-5.92, -8.24, 46.38], [-2.85, -4.3, 45.31], [-8.08, -5.35, 45.21], [-5.71, -4.31, 45.02], [-6.62, -7.07, 44.71], [-4.09, -5.91, 44.57], [-9.36, -6.85, 44.4], [-6.16, -3.04, 43.38], [-7.95, -4.44, 43.31], [-4.19, -4.39, 42.39], [-2.49, -3.04, 42.27], [-5.66, -6.91, 41.2], [-7.93, -5.79, 41.14], [-2.83, -6.97, 40.98], [-1.95, -4.21, 40.56], [-4.4, -5.39, 40.41], [-6.67, -4.26, 40.34], [-9.87, -8.14, 39.25], [-8.14, -6.76, 39.12], [-4.37, -6.76, 38.37], [-6.09, -8.14, 38.24], [-2.9, -4.26, 37.15], [-8.16, -5.39, 37.08], [-5.71, -4.2, 36.93], [-6.61, -6.98, 36.51], [-4.15, -5.79, 36.36], [-9.43, -6.91, 36.3], [-6.24, -3.04, 35.2], [-7.96, -4.42, 35.07], [-4.19, -4.41, 34.32], [-2.46, -3.04, 34.19], [-5.66, -6.91, 33.1], [-7.93, -5.79, 33.04], [-2.83, -6.97, 32.88], [-1.95, -4.21, 32.46], [-4.38, -5.42, 32.33], [-6.66, -4.22, 32.29], [-9.83, -8.13, 31.12], [-8.15, -6.74, 31.06], [-4.28, -6.92, 30.23], [-6.11, -8.33, 30.03], [-2.92, -4.36, 29.2], [-8.14, -5.31, 29.0], [-5.62, -4.25, 29.01], [-6.48, -6.86, 28.59], [-4.21, -5.93, 28.35], [-9.42, -6.98, 28.45], [-6.16, -3.09, 27.17], [-7.79, -4.6, 26.96], [-2.52, -1.46, 46.47], [-4.03, -2.9, 46.38], [-4.74, -9.63, 45.31], [-6.19, -0.02, 45.21], [-7.59, -9.64, 45.02], [-4.73, -1.73, 44.71], [-2.21, -0.57, 44.57], [-7.47, -1.51, 44.4], [-8.05, -8.38, 43.38], [-9.84, -9.78, 43.31], [-6.08, -9.73, 42.39], [-4.38, -8.37, 42.27], [-3.78, -1.57, 41.2], [-6.04, -0.45, 41.14], [-0.94, -1.63, 40.98], [-3.83, -9.55, 40.56], [-2.51, -0.05, 40.41], [-8.56, -9.6, 40.34], [-7.98, -2.8, 39.25], [-6.26, -1.42, 39.12], [-2.49, -1.42, 38.37], [-4.2, -2.8, 38.24], [-4.78, -9.6, 37.15], [-6.28, -0.05, 37.08], [-7.6, -9.54, 36.93], [-4.72, -1.64, 36.51], [-2.26, -0.45, 36.36], [-7.54, -1.57, 36.3], [-8.12, -8.38, 35.2], [-9.85, -9.75, 35.07], [-6.08, -9.75, 34.32], [-4.35, -8.38, 34.19], [-3.78, -1.57, 33.1], [-6.04, -0.45, 33.04], [-0.94, -1.63, 32.88], [-3.83, -9.55, 32.46], [-2.51, -0.04, 32.33], [-8.52, -9.61, 32.31], [-8.02, -2.79, 31.16], [-6.39, -1.15, 30.88], [-2.4, -1.52, 30.22], [-4.17, -2.93, 30.2], [-4.75, -9.8, 29.02], [-6.29, -0.15, 28.97], [-7.49, -9.6, 28.67], [-4.67, -1.69, 28.52], [-2.37, -0.62, 28.24], [-7.45, -1.75, 28.17], [-8.18, -7.92, 26.97], [-9.41, -9.29, 25.76]], "largest_force_eV_per_A": 0.061}, "notes_on_the_results": {"warnings": ["LaAlO₃'s bare levels, and so the dipole, are those of its partly filled plane, and may be far from a real surface's. So may the line-up, where the crystals hardly bond.", "The joined cell has rearranged, moving an atom of O in Bi₂O₃ by 1.4 Å, and another search could end elsewhere.", "The crystals have begun to react or mix, and the values include that. These atoms have lost at least half of their shortest bonds to their own crystal, and are bonded to the other: 1 O of Bi₂O₃ (from Bi to Al).", "The comparison with measurements had no search of the whole zone, and took every spin–orbit shift from r²SCAN, so it doesn't test how the edges of Bi₂O₃ are found here."]}, "run_times": ["structure search with the learned potential PET-MAD and D3 (240 atoms): 973 s on 16 vCPUs (AMD EPYC).", "r²SCAN+rVV10 potentials and edges of a bulk crystal in our DFT code, 2 runs (5 to 20 atoms): 4 to 8 s each on 16 vCPUs (AMD EPYC).", "HSE06 band edges of a bulk crystal in our DFT code (5 atoms): 5 s on 16 vCPUs (AMD EPYC).", "HSE06 band edges of a bulk crystal in our DFT code (20 atoms): 19 s on 60 vCPUs (Intel Xeon).", "r²SCAN+rVV10 relaxation of a slab in our DFT code, 3 runs (100 to 240 atoms): 129 to 989 s each on 16 vCPUs (Intel Xeon).", "r²SCAN+rVV10 single point of a slab in our DFT code, 3 runs (100 to 240 atoms): 68 to 426 s each on 16 vCPUs (Intel Xeon).", "HSE06 band edges of LaAlO₃, at listed points and over the zone, in our DFT code (5 atoms): 9 s on 16 vCPUs (AMD EPYC).", "HSE06 band edges of Bi₂O₃, at listed points and over the zone, in our DFT code (20 atoms): 18 s on 16 vCPUs (AMD EPYC).", "HSE06 band edges of Bi₂O₃ over the zone, without and with spin–orbit coupling, each started from r²SCAN, in our DFT code (20 atoms): 169 s on 16 vCPUs (Intel Xeon)."]}